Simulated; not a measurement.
{"series": "Ideal strengths of fcc Ir", "what_changes": "the load", "about": "These values are gathered from the members' own records, and the series may have further members that aren't given here. A pair of members is compared in the methods that have both. The methods disagree on it if two put it in opposite orders, each by more than any stated margin, and it's otherwise too close to tell if one is within that margin. Signs are counted likewise. A percentage is null where the mean size is within the margin. Agreement between methods doesn't show that they're right.", "quantities": [{"quantity": "the peak stress, in GPa", "methods_and_checks": [{"for": ["tension along [1 0 0]", "tension along [1 1 0]", "tension along [1 1 1]", "tension along [2 1 0]", "tension along [2 1 1]", "tension along [2 2 1]"], "about": "The ideal strength is the first peak of the true stress against the engineering strain, along a path that keeps the cell's periodicity and the symmetry that the load leaves. It is an upper bound for a crystal with no defects, and real ones usually fail far below it. Each functional followed its own path in VASP 6.6.1 (a patched build). On the cases calculated so far, the main method missed its check against published measurements, most of them taken from abstracts or at second hand: the limit in tension should be at least the strength of the best whiskers, nanowires and sheets, and was 2.4 times that at the median of 31 axes. But it was over 10% below in 5, mostly fcc metals along [1 1 0], whose measurements are themselves doubtful. Over all, the order was right in 84% of the pairs whose measurements differ by over 30%."}, {"for": ["compression along [1 0 0]", "compression along [1 1 0]", "compression along [1 1 1]", "uniaxial strain normal to (1 0 0)", "uniaxial strain normal to (1 1 0)", "uniaxial strain normal to (1 1 1)", "biaxial tension in (1 0 0)", "biaxial tension in (1 1 0)", "biaxial tension in (1 1 1)", "hydrostatic tension"], "about": "The ideal strength is the first peak of the true stress against the engineering strain, along a path that keeps the cell's periodicity and the symmetry that the load leaves. It is an upper bound for a crystal with no defects, and real ones usually fail far below it. Each functional followed its own path in VASP 6.6.1 (a patched build). Values of this sort haven't been checked against measurements."}, {"for": ["shear on (0 0 1) along [1 0 0]", "shear on (0 0 1) along [1 1 0]", "shear on (1 1 0) along [0 0 1]", "shear on (1 1 0) along [1 -1 0]", "shear on (1 1 1) along [-1 -1 2]", "shear on (1 1 1) along [1 -1 0]", "shear on (1 1 1) along [1 1 -2]"], "about": "The ideal strength is the first peak of the true stress against the engineering strain, along a path that keeps the cell's periodicity and the symmetry that the load leaves. It is an upper bound for a crystal with no defects, and real ones usually fail far below it. Each functional followed its own path in VASP 6.6.1 (a patched build). On the cases calculated so far, the main method missed its check against published measurements, most of them taken from abstracts or at second hand: a crystal's lowest limit in shear differed from the stress at an indenter's first pop-in by 38% (1.9 GPa) at the median of 22 crystals, and was the higher in 12, and the order was right in 83% of the pairs whose measurements differ by over 30%."}], "members": [{"member": "tension along [1 0 0]", "note": "In r²SCAN the path becomes unstable at about 10.9% strain and 41.2 GPa, which is 80% of its highest stress, by a soft phonon at q = (0.5, 1, 0). Beyond that the crystal would leave this path. It may fail there, or turn into a less symmetric form that carries more, which wasn't followed.", "r2SCAN": 51.5, "PBEsol": 53.0, "RPBE": 45.2}, {"member": "tension along [1 1 0]", "note": "In r²SCAN the path becomes unstable at about 7.5% strain and 28.7 GPa, which is 95% of its highest stress, by a soft phonon at q = (0.5, 0.5, -0.5). Beyond that the crystal would leave this path. It may fail there, or turn into a less symmetric form that carries more, which wasn't followed.", "r2SCAN": 30.3, "PBEsol": 31.5, "RPBE": 26.9}, {"member": "tension along [1 1 1]", "note": "In r²SCAN the path becomes unstable at about 7.5% strain and 37.2 GPa, which is 74% of its highest stress, by a soft phonon at q = (0, 0.5, -0.5). Beyond that the crystal would leave this path. It may fail there, or turn into a less symmetric form that carries more, which wasn't followed.", "r2SCAN": 50.3, "PBEsol": 52.1, "RPBE": 43.9}, {"member": "tension along [2 1 0]", "note": "In r²SCAN the path becomes unstable at about 8.4% strain and 31.6 GPa, which is 96% of its highest stress, by a soft phonon at q = (0.5, 0.5, -0.5). Beyond that the crystal would leave this path. It may fail there, or turn into a less symmetric form that carries more, which wasn't followed.", "r2SCAN": 32.9, "PBEsol": 33.9, "RPBE": 29.1}, {"member": "tension along [2 1 1]", "note": "In r²SCAN the path becomes unstable at about 6.8% strain and 31.2 GPa, which is 74% of its highest stress, by a soft phonon at q = (0, 0.5, -0.5). Beyond that the crystal would leave this path. It may fail there, or turn into a less symmetric form that carries more, which wasn't followed.", "r2SCAN": 42.0, "PBEsol": 42.8, "RPBE": 36.7}, {"member": "tension along [2 2 1]", "note": "In r²SCAN the path becomes unstable at about 7.2% strain and 31.6 GPa, which is 90% of its highest stress, by a soft phonon at q = (0.5, 0.5, -0.5). Beyond that the crystal would leave this path. It may fail there, or turn into a less symmetric form that carries more, which wasn't followed.", "r2SCAN": 35.3, "PBEsol": 36.7, "RPBE": 31.2}, {"member": "compression along [1 0 0]", "note": "In r²SCAN the path becomes unstable at about 9.3% strain and 46.1 GPa, which is 80% of its highest stress, by a soft phonon at q = (0, 1, 0). Beyond that the crystal would leave this path. It may fail there, or turn into a less symmetric form that carries more, which wasn't followed.", "r2SCAN": 57.3, "PBEsol": 57.7, "RPBE": 50.9}, {"member": "compression along [1 1 0]", "note": "In r²SCAN the path becomes unstable at about 10.9% strain and 111.3 GPa, which is 57% of its highest stress, by a soft phonon at q = (0.5, 0.5, -0.5). Beyond that the crystal would leave this path. It may fail there, or turn into a less symmetric form that carries more, which wasn't followed.", "r2SCAN": 193.8, "PBEsol": 202.9, "RPBE": 176.0}, {"member": "compression along [1 1 1]", "note": "In r²SCAN the path becomes unstable at about 9.6% strain and 79.6 GPa, which is 75% of its highest stress, by a soft phonon at q = (1, 0, 0). Beyond that the crystal would leave this path. It may fail there, or turn into a less symmetric form that carries more, which wasn't followed.", "r2SCAN": 105.5, "PBEsol": 107.5, "RPBE": 94.1}, {"member": "shear on (0 0 1) along [1 0 0]", "note": "In r²SCAN the path becomes unstable at about 11.6% strain and 25.7 GPa, which is 96% of its highest stress, by a soft phonon at q = (0.5, -0.5, 0.5). Beyond that the crystal would leave this path. It may fail there, or turn into a less symmetric form that carries more, which wasn't followed.", "r2SCAN": 26.8, "PBEsol": 28.0, "RPBE": 24.0}, {"member": "shear on (0 0 1) along [1 1 0]", "note": "In r²SCAN the path becomes unstable at about 10.2% strain and 25.1 GPa, which is 76% of its highest stress, by a soft phonon at q = (0.5, -0.5, 0). Beyond that the crystal would leave this path. It may fail there, or turn into a less symmetric form that carries more, which wasn't followed.", "r2SCAN": 33.0, "PBEsol": 33.8, "RPBE": 29.1}, {"member": "shear on (1 1 0) along [0 0 1]", "note": "In r²SCAN the path becomes unstable at about 10.8% strain and 27.7 GPa, which is 68% of its highest stress, by a soft phonon at q = (0.5, -0.5, 0). Beyond that the crystal would leave this path. It may fail there, or turn into a less symmetric form that carries more, which wasn't followed.", "r2SCAN": 40.6, "PBEsol": 42.2, "RPBE": 35.8}, {"member": "shear on (1 1 0) along [1 -1 0]", "note": "In r²SCAN the path becomes unstable at about 13.4% strain and 23.6 GPa, which is 71% of its highest stress, by a soft phonon at q = (0, 0, 1). Beyond that the crystal would leave this path. It may fail there, or turn into a less symmetric form that carries more, which wasn't followed.", "r2SCAN": 33.2, "PBEsol": 33.1, "RPBE": 28.8}, {"member": "shear on (1 1 1) along [-1 -1 2]", "note": "In r²SCAN the path becomes unstable at about 15.7% strain and 29.0 GPa, which is 95% of its highest stress, by a soft phonon at q = (0.5, -0.5, 0). Beyond that the crystal would leave this path. It may fail there, or turn into a less symmetric form that carries more, which wasn't followed.", "r2SCAN": 30.5, "PBEsol": 30.8, "RPBE": 26.8}, {"member": "shear on (1 1 1) along [1 -1 0]", "note": "In r²SCAN the path becomes unstable at about 11.9% strain and 21.1 GPa, which is 94% of its highest stress, by a soft phonon at q = (0.5, 0.5, 0.5). Beyond that the crystal would leave this path. It may fail there, or turn into a less symmetric form that carries more, which wasn't followed.", "r2SCAN": 22.5, "PBEsol": 23.1, "RPBE": 19.9}, {"member": "shear on (1 1 1) along [1 1 -2]", "note": "In r²SCAN the path becomes unstable at about 11.0% strain and 18.3 GPa, which is 91% of its highest stress, by a soft phonon at q = (0.5, 0.5, 0.5). Beyond that the crystal would leave this path. It may fail there, or turn into a less symmetric form that carries more, which wasn't followed.", "r2SCAN": 20.1, "PBEsol": 20.7, "RPBE": 17.8}, {"member": "uniaxial strain normal to (1 0 0)", "note": "In r²SCAN the path becomes unstable at about 11.7% strain and 49.1 GPa, which is 83% of its highest stress, by a soft phonon at q = (0, 0.5, -0.5). Beyond that the crystal would leave this path. It may fail there, or turn into a less symmetric form that carries more, which wasn't followed.", "r2SCAN": 59.4, "PBEsol": 60.7, "RPBE": 51.5}, {"member": "uniaxial strain normal to (1 1 0)", "note": "In r²SCAN the path becomes unstable at about 9.2% strain and 39.9 GPa, which is 87% of its highest stress, by a soft phonon at q = (0.5, 0.5, -0.5). Beyond that the crystal would leave this path. It may fail there, or turn into a less symmetric form that carries more, which wasn't followed.", "r2SCAN": 45.8, "PBEsol": 48.0, "RPBE": 40.4}, {"member": "uniaxial strain normal to (1 1 1)", "note": "In r²SCAN the path becomes unstable at about 8.1% strain and 41.1 GPa, which is 77% of its highest stress, by a soft phonon at q = (0, 0.5, -0.5). Beyond that the crystal would leave this path. It may fail there, or turn into a less symmetric form that carries more, which wasn't followed.", "r2SCAN": 53.7, "PBEsol": 55.6, "RPBE": 46.8}, {"member": "biaxial tension in (1 0 0)", "note": "In r²SCAN the path becomes unstable at about 6.0% strain and 30.1 GPa, which is 76% of its highest stress, by a soft phonon at q = (0, 1, 0). Beyond that the crystal would leave this path. It may fail there, or turn into a less symmetric form that carries more, which wasn't followed.", "r2SCAN": 39.5, "PBEsol": 39.8, "RPBE": 34.5}, {"member": "biaxial tension in (1 1 0)", "note": "In r²SCAN the path becomes unstable at about 7.3% strain and 40.2 GPa, which is 79% of its highest stress, by a soft phonon at q = (1, 0, 0.5). Beyond that the crystal would leave this path. It may fail there, or turn into a less symmetric form that carries more, which wasn't followed.", "r2SCAN": 51.0, "PBEsol": 52.7, "RPBE": 44.6}, {"member": "biaxial tension in (1 1 1)", "note": "In r²SCAN the path becomes unstable at about 7.2% strain and 37.6 GPa, which is 83% of its highest stress, by a soft phonon at q = (1, 0, 0). Beyond that the crystal would leave this path. It may fail there, or turn into a less symmetric form that carries more, which wasn't followed.", "r2SCAN": 45.2, "PBEsol": 46.6, "RPBE": 39.7}, {"member": "hydrostatic tension", "note": "In r²SCAN the path becomes unstable at about 7.1% strain and 45.2 GPa, which is 86% of its highest stress, by a soft phonon at q = (0, 0.5, -0.5). Beyond that the crystal would leave this path. It may fail there, or turn into a less symmetric form that carries more, which wasn't followed.", "r2SCAN": 52.7, "PBEsol": 54.3, "RPBE": 45.5}], "agreement": {"margin": 0.2, "all methods": {"on_each_member's_sign": {"agree": 23, "disagree": 0}, "on_each_pair's_order": {"agree": 249, "disagree": 1, "too_close_to_tell": 3}}, "PBEsol against r2SCAN": {"on_each_member's_sign": {"agree": 23, "disagree": 0}, "on_each_pair's_order": {"agree": 249, "disagree": 1, "too_close_to_tell": 3}, "mean_difference": 1.5, "mean_absolute_difference_as_percent_of_the_mean_size": 3.0, "mean_absolute_difference_in_changes_between_members_as_percent_of_their_mean_size": 4.6}, "RPBE against r2SCAN": {"on_each_member's_sign": {"agree": 23, "disagree": 0}, "on_each_pair's_order": {"agree": 249, "disagree": 1, "too_close_to_tell": 3}, "mean_difference": -5.81, "mean_absolute_difference_as_percent_of_the_mean_size": 11.6, "mean_absolute_difference_in_changes_between_members_as_percent_of_their_mean_size": 10.7}}}, {"quantity": "the strain at the peak, in per cent", "methods_and_checks": [{"for": ["tension along [1 0 0]", "tension along [1 1 0]", "tension along [1 1 1]", "tension along [2 1 0]", "tension along [2 1 1]", "tension along [2 2 1]"], "about": "The ideal strength is the first peak of the true stress against the engineering strain, along a path that keeps the cell's periodicity and the symmetry that the load leaves. It is an upper bound for a crystal with no defects, and real ones usually fail far below it. Each functional followed its own path in VASP 6.6.1 (a patched build). On the cases calculated so far, the main method missed its check against published measurements, most of them taken from abstracts or at second hand: the limit in tension should be at least the strength of the best whiskers, nanowires and sheets, and was 2.4 times that at the median of 31 axes. But it was over 10% below in 5, mostly fcc metals along [1 1 0], whose measurements are themselves doubtful. Over all, the order was right in 84% of the pairs whose measurements differ by over 30%."}, {"for": ["compression along [1 0 0]", "compression along [1 1 0]", "compression along [1 1 1]", "uniaxial strain normal to (1 0 0)", "uniaxial strain normal to (1 1 0)", "uniaxial strain normal to (1 1 1)", "biaxial tension in (1 0 0)", "biaxial tension in (1 1 0)", "biaxial tension in (1 1 1)", "hydrostatic tension"], "about": "The ideal strength is the first peak of the true stress against the engineering strain, along a path that keeps the cell's periodicity and the symmetry that the load leaves. It is an upper bound for a crystal with no defects, and real ones usually fail far below it. Each functional followed its own path in VASP 6.6.1 (a patched build). Values of this sort haven't been checked against measurements."}, {"for": ["shear on (0 0 1) along [1 0 0]", "shear on (0 0 1) along [1 1 0]", "shear on (1 1 0) along [0 0 1]", "shear on (1 1 0) along [1 -1 0]", "shear on (1 1 1) along [-1 -1 2]", "shear on (1 1 1) along [1 -1 0]", "shear on (1 1 1) along [1 1 -2]"], "about": "The ideal strength is the first peak of the true stress against the engineering strain, along a path that keeps the cell's periodicity and the symmetry that the load leaves. It is an upper bound for a crystal with no defects, and real ones usually fail far below it. Each functional followed its own path in VASP 6.6.1 (a patched build). On the cases calculated so far, the main method missed its check against published measurements, most of them taken from abstracts or at second hand: a crystal's lowest limit in shear differed from the stress at an indenter's first pop-in by 38% (1.9 GPa) at the median of 22 crystals, and was the higher in 12, and the order was right in 83% of the pairs whose measurements differ by over 30%."}], "members": [{"member": "tension along [1 0 0]", "note": "In r²SCAN the path becomes unstable at about 10.9% strain and 41.2 GPa, which is 80% of its highest stress, by a soft phonon at q = (0.5, 1, 0). Beyond that the crystal would leave this path. It may fail there, or turn into a less symmetric form that carries more, which wasn't followed.", "r2SCAN": 22.5, "PBEsol": 25.0, "RPBE": 22.5}, {"member": "tension along [1 1 0]", "note": "In r²SCAN the path becomes unstable at about 7.5% strain and 28.7 GPa, which is 95% of its highest stress, by a soft phonon at q = (0.5, 0.5, -0.5). Beyond that the crystal would leave this path. It may fail there, or turn into a less symmetric form that carries more, which wasn't followed.", "r2SCAN": 10.0, "PBEsol": 10.0, "RPBE": 10.0}, {"member": "tension along [1 1 1]", "note": "In r²SCAN the path becomes unstable at about 7.5% strain and 37.2 GPa, which is 74% of its highest stress, by a soft phonon at q = (0, 0.5, -0.5). Beyond that the crystal would leave this path. It may fail there, or turn into a less symmetric form that carries more, which wasn't followed.", "r2SCAN": 17.5, "PBEsol": 17.5, "RPBE": 17.5}, {"member": "tension along [2 1 0]", "note": "In r²SCAN the path becomes unstable at about 8.4% strain and 31.6 GPa, which is 96% of its highest stress, by a soft phonon at q = (0.5, 0.5, -0.5). Beyond that the crystal would leave this path. It may fail there, or turn into a less symmetric form that carries more, which wasn't followed.", "r2SCAN": 10.0, "PBEsol": 10.0, "RPBE": 10.0}, {"member": "tension along [2 1 1]", "note": "In r²SCAN the path becomes unstable at about 6.8% strain and 31.2 GPa, which is 74% of its highest stress, by a soft phonon at q = (0, 0.5, -0.5). Beyond that the crystal would leave this path. It may fail there, or turn into a less symmetric form that carries more, which wasn't followed.", "r2SCAN": 12.5, "PBEsol": 12.5, "RPBE": 12.5}, {"member": "tension along [2 2 1]", "note": "In r²SCAN the path becomes unstable at about 7.2% strain and 31.6 GPa, which is 90% of its highest stress, by a soft phonon at q = (0.5, 0.5, -0.5). Beyond that the crystal would leave this path. It may fail there, or turn into a less symmetric form that carries more, which wasn't followed.", "r2SCAN": 10.0, "PBEsol": 10.6, "RPBE": 10.0}, {"member": "compression along [1 0 0]", "note": "In r²SCAN the path becomes unstable at about 9.3% strain and 46.1 GPa, which is 80% of its highest stress, by a soft phonon at q = (0, 1, 0). Beyond that the crystal would leave this path. It may fail there, or turn into a less symmetric form that carries more, which wasn't followed.", "r2SCAN": 14.0, "PBEsol": 14.0, "RPBE": 14.0}, {"member": "compression along [1 1 0]", "note": "In r²SCAN the path becomes unstable at about 10.9% strain and 111.3 GPa, which is 57% of its highest stress, by a soft phonon at q = (0.5, 0.5, -0.5). Beyond that the crystal would leave this path. It may fail there, or turn into a less symmetric form that carries more, which wasn't followed.", "r2SCAN": 17.4, "PBEsol": 17.4, "RPBE": 17.5}, {"member": "compression along [1 1 1]", "note": "In r²SCAN the path becomes unstable at about 9.6% strain and 79.6 GPa, which is 75% of its highest stress, by a soft phonon at q = (1, 0, 0). Beyond that the crystal would leave this path. It may fail there, or turn into a less symmetric form that carries more, which wasn't followed.", "r2SCAN": 14.5, "PBEsol": 14.6, "RPBE": 14.6}, {"member": "shear on (0 0 1) along [1 0 0]", "note": "In r²SCAN the path becomes unstable at about 11.6% strain and 25.7 GPa, which is 96% of its highest stress, by a soft phonon at q = (0.5, -0.5, 0.5). Beyond that the crystal would leave this path. It may fail there, or turn into a less symmetric form that carries more, which wasn't followed.", "r2SCAN": 14.0, "PBEsol": 14.0, "RPBE": 14.0}, {"member": "shear on (0 0 1) along [1 1 0]", "note": "In r²SCAN the path becomes unstable at about 10.2% strain and 25.1 GPa, which is 76% of its highest stress, by a soft phonon at q = (0.5, -0.5, 0). Beyond that the crystal would leave this path. It may fail there, or turn into a less symmetric form that carries more, which wasn't followed.", "r2SCAN": 17.5, "PBEsol": 17.5, "RPBE": 17.5}, {"member": "shear on (1 1 0) along [0 0 1]", "note": "In r²SCAN the path becomes unstable at about 10.8% strain and 27.7 GPa, which is 68% of its highest stress, by a soft phonon at q = (0.5, -0.5, 0). Beyond that the crystal would leave this path. It may fail there, or turn into a less symmetric form that carries more, which wasn't followed.", "r2SCAN": 24.5, "PBEsol": 24.5, "RPBE": 24.5}, {"member": "shear on (1 1 0) along [1 -1 0]", "note": "In r²SCAN the path becomes unstable at about 13.4% strain and 23.6 GPa, which is 71% of its highest stress, by a soft phonon at q = (0, 0, 1). Beyond that the crystal would leave this path. It may fail there, or turn into a less symmetric form that carries more, which wasn't followed.", "r2SCAN": 28.0, "PBEsol": 26.3, "RPBE": 24.5}, {"member": "shear on (1 1 1) along [-1 -1 2]", "note": "In r²SCAN the path becomes unstable at about 15.7% strain and 29.0 GPa, which is 95% of its highest stress, by a soft phonon at q = (0.5, -0.5, 0). Beyond that the crystal would leave this path. It may fail there, or turn into a less symmetric form that carries more, which wasn't followed.", "r2SCAN": 19.1, "PBEsol": 19.3, "RPBE": 19.0}, {"member": "shear on (1 1 1) along [1 -1 0]", "note": "In r²SCAN the path becomes unstable at about 11.9% strain and 21.1 GPa, which is 94% of its highest stress, by a soft phonon at q = (0.5, 0.5, 0.5). Beyond that the crystal would leave this path. It may fail there, or turn into a less symmetric form that carries more, which wasn't followed.", "r2SCAN": 14.0, "PBEsol": 14.9, "RPBE": 14.0}, {"member": "shear on (1 1 1) along [1 1 -2]", "note": "In r²SCAN the path becomes unstable at about 11.0% strain and 18.3 GPa, which is 91% of its highest stress, by a soft phonon at q = (0.5, 0.5, 0.5). Beyond that the crystal would leave this path. It may fail there, or turn into a less symmetric form that carries more, which wasn't followed.", "r2SCAN": 15.0, "PBEsol": 15.3, "RPBE": 15.0}, {"member": "uniaxial strain normal to (1 0 0)", "note": "In r²SCAN the path becomes unstable at about 11.7% strain and 49.1 GPa, which is 83% of its highest stress, by a soft phonon at q = (0, 0.5, -0.5). Beyond that the crystal would leave this path. It may fail there, or turn into a less symmetric form that carries more, which wasn't followed.", "r2SCAN": 21.0, "PBEsol": 24.0, "RPBE": 21.0}, {"member": "uniaxial strain normal to (1 1 0)", "note": "In r²SCAN the path becomes unstable at about 9.2% strain and 39.9 GPa, which is 87% of its highest stress, by a soft phonon at q = (0.5, 0.5, -0.5). Beyond that the crystal would leave this path. It may fail there, or turn into a less symmetric form that carries more, which wasn't followed.", "r2SCAN": 15.0, "PBEsol": 18.0, "RPBE": 15.0}, {"member": "uniaxial strain normal to (1 1 1)", "note": "In r²SCAN the path becomes unstable at about 8.1% strain and 41.1 GPa, which is 77% of its highest stress, by a soft phonon at q = (0, 0.5, -0.5). Beyond that the crystal would leave this path. It may fail there, or turn into a less symmetric form that carries more, which wasn't followed.", "r2SCAN": 18.0, "PBEsol": 18.0, "RPBE": 18.0}, {"member": "biaxial tension in (1 0 0)", "note": "In r²SCAN the path becomes unstable at about 6.0% strain and 30.1 GPa, which is 76% of its highest stress, by a soft phonon at q = (0, 1, 0). Beyond that the crystal would leave this path. It may fail there, or turn into a less symmetric form that carries more, which wasn't followed.", "r2SCAN": 11.2, "PBEsol": 11.1, "RPBE": 11.1}, {"member": "biaxial tension in (1 1 0)", "note": "In r²SCAN the path becomes unstable at about 7.3% strain and 40.2 GPa, which is 79% of its highest stress, by a soft phonon at q = (1, 0, 0.5). Beyond that the crystal would leave this path. It may fail there, or turn into a less symmetric form that carries more, which wasn't followed.", "r2SCAN": 14.0, "PBEsol": 14.0, "RPBE": 14.0}, {"member": "biaxial tension in (1 1 1)", "note": "In r²SCAN the path becomes unstable at about 7.2% strain and 37.6 GPa, which is 83% of its highest stress, by a soft phonon at q = (1, 0, 0). Beyond that the crystal would leave this path. It may fail there, or turn into a less symmetric form that carries more, which wasn't followed.", "r2SCAN": 13.0, "PBEsol": 13.0, "RPBE": 13.0}, {"member": "hydrostatic tension", "note": "In r²SCAN the path becomes unstable at about 7.1% strain and 45.2 GPa, which is 86% of its highest stress, by a soft phonon at q = (0, 0.5, -0.5). Beyond that the crystal would leave this path. It may fail there, or turn into a less symmetric form that carries more, which wasn't followed.", "r2SCAN": 14.0, "PBEsol": 14.0, "RPBE": 12.0}], "agreement": {"margin": 2.0, "all methods": {"on_each_member's_sign": {"agree": 23, "disagree": 0}, "on_each_pair's_order": {"agree": 176, "disagree": 0, "too_close_to_tell": 77}}, "PBEsol against r2SCAN": {"on_each_member's_sign": {"agree": 23, "disagree": 0}, "on_each_pair's_order": {"agree": 180, "disagree": 0, "too_close_to_tell": 73}, "mean_difference": 0.383, "mean_absolute_difference_as_percent_of_the_mean_size": 3.4, "mean_absolute_difference_in_changes_between_members_as_percent_of_their_mean_size": 18.3}, "RPBE against r2SCAN": {"on_each_member's_sign": {"agree": 23, "disagree": 0}, "on_each_pair's_order": {"agree": 183, "disagree": 0, "too_close_to_tell": 70}, "mean_difference": -0.239, "mean_absolute_difference_as_percent_of_the_mean_size": 1.6, "mean_absolute_difference_in_changes_between_members_as_percent_of_their_mean_size": 9.5}}}]}